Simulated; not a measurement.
{"material": "Ccce AuSn₄(001) on R-3m Bi₂Te₃(0001)", "family": "metals on semiconductors and insulators", "design": {"substrate": "Bi2Te3", "film": "AuSn4", "fit": 1}, "method": "One abrupt interface between two stoichiometric slabs in vacuum, at 0 K, with the film strained to the substrate. Indices are on the axes of each space group's standard setting. Each crystal was relaxed beforehand in r²SCAN+rVV10 in VASP. The learned potential PET-MAD ranked its faces and endings, and with D3 chose the arrangement, and but for magnetic metals and some other magnets set the film's thinning and inner displacements and each slab's far face, which DFT holds as they are. r²SCAN+rVV10 in our DFT code (PAW, 480 eV, dipole correction) relaxed up to 6 Å on each side of the interface, and the same atoms of each slab alone, for up to three pairs of endings. The values are those of the pair with the highest work of separation less the cost of its two cuts, which is the potential's less what the bare slabs gain in DFT. Band edges are those of the unstrained bulk crystals in HSE06, plus any spin–orbit shift, lined up by the atoms' potentials in each slab's middle, and followed to the interface along any field there. The spin–orbit shifts of Bi₂Te₃ are HSE06's own, on that build. They're how far the whole zone's edges move, against the mean potential, when the coupling is turned on.", "check_against_measurements": {"summary": "The barriers were compared with published measurements on 249 pairs, whatever face was measured and with a pair's two barriers related by its measured gap, and were 0.45 eV off for electrons and 0.53 for holes (root mean square), with the largest misses on wide gaps. Their differences between two substrates under one metal beat predicting none, though for electrons only narrowly without the gaps of over 5 eV, but those between two metals on one substrate didn't: they were 0.44 eV off against 0.38, though 70% of those measured at 0.2 eV or more had the right sign. The works were compared with those of 62 pairs, mostly from liquid drops on ceramics or glass and then raised by 28% (the median by which the solid metals' calculated surface energies exceed their liquids' measured surface tensions), and were 0.76 J/m² too high on average, most of all on nitrides, SiC and diamond, and their differences were worse than predicting none (1.04 against 0.54 J/m²). The dipole is unchecked. Where two metals' barriers were calculated to differ by 0.65 eV or more, the measured difference was typically a third of that, so a ranking of metals is the calculation's, and may not hold in real contacts. The 25 electron barriers that were calculated at 0.6 eV or less, with 1.5 eV or more for holes, were 0.5 eV too low on average. About a fifth of the library was added after this comparison: most of its magnets, ordered alloys and semimetals, every crystal of over 24 atoms, and those with Pr, Nd or a noble gas. Eleven electron barriers with those metals, seven of them Cr's, were then 0.77 eV off, or 0.43 without Cr on BN, which was 2.2 eV too low. Three more were stopped unfinished.", "properties": {"electron barrier": {"bar": "missed, with an error in a change of substrate of 0.63 eV, against a bar of 0.40 and 1.31 for predicting no change", "least_change_taken_as_resolved": "0.65 eV"}, "hole barrier": {"bar": "missed, with an error in a change of substrate of 0.80 eV, against a bar of 0.40 and 1.71 for predicting no change", "least_change_taken_as_resolved": "0.8 eV"}}, "failed": {"a barrier's change between two metals on one substrate": "an error of 0.44 eV, against a bar of 0.40 and 0.38 for predicting no change", "work of separation": "an error in a change of 1.04 J/m², against a bar of 0.45 and 0.54 for predicting no change"}}, "known_limit": "Against measurements of liquid metals on crystals with a gap, this method's works of separation did worse than predicting no change. They are those of ideal, clean faces, and can be many times the measured ones, above all on diamond, SiC and nitrides. Our DFT code often warns that a k-mesh, which is shifted off Γ, lacks the crystal's symmetry. For 107 bulk crystals with that warning, the HSE06 gaps were within 0.1 eV of VASP's. Its effect on the slabs is untested.", "warnings": ["Nothing tests how far the two crystals would react in time, or whether this interface could be grown. Other faces, endings or oxygen contents can give very different values."], "caution": "Some of these results are doubtful; see the notes after them.", "substrate": {"formula": "Bi2Te3", "space_group": "R-3m", "lattice_lengths_A": [4.393, 4.393, 31.582], "face": "(0001)", "cells_in_the_ending": 1, "outer_planes_before_relaxing": "Te, Bi at 1.7 Å", "on_the_relaxed_bare_face": "each element's outermost atom lies at a depth of 0.0 Å for Te and 1.7 Å for Bi", "hse06_gap_eV": 0.08, "r2scan_rvv10_gap_without_spin_orbit_coupling_eV": 0.72, "spin_orbit_coupling_included": true, "bare_ionisation_energy_eV": 5.3, "bare_electron_affinity_eV": 5.21}, "film": {"formula": "AuSn4", "space_group": "Ccce", "lattice_lengths_A": [6.533, 11.803, 6.516], "face": "(001)", "cells_in_the_ending": 1, "outer_planes_before_relaxing": "Sn₂, Au at 1.1 Å, Sn₂ at 2.2 Å", "on_the_relaxed_bare_face": "each element's outermost atom lies at a depth of 0.0 Å for Sn and 1.3 Å for Au", "note": "The lattice lengths are the unstrained crystal's, and the bare levels the strained film's.", "bare_work_function_eV": 4.29}, "fit": "3 cells of AuSn₄(001) on 7 of Bi₂Te₃(0001), with [310] along [41-50], in 117.0 Å² and 165 atoms; the film is strained by +2.7% and −1.5% in the plane and −0.4% along its normal", "values": {"electron_barrier_eV": null, "hole_barrier_eV": null, "work_of_separation_J_per_m2": 0.38, "shortest_distance_across_A": 3.11, "interface_dipole_eV": null}, "standard_errors": {"electron_barrier_eV": null, "hole_barrier_eV": null, "interface_dipole_eV": null}, "definitions": {"electron_barrier_eV": "The substrate's conduction edge less the Fermi level.", "hole_barrier_eV": "The Fermi level less the substrate's valence edge.", "work_of_separation_J_per_m2": "The energy to part the interface into two relaxed slabs, with the film still strained.", "shortest_distance_across_A": "The shortest distance between an atom of the substrate and one of the film.", "interface_dipole_eV": "How far joining raises the film's levels against the substrate's, from where a common vacuum level puts them.", "standard_errors": "Rough allowances for tied endings, a field in a slab, charge in r²SCAN's bands or a semimetal's gap on the k-mesh. They aren't statistical, and leave out the method's own error."}, "search": ["the learned potential PET-MAD, with D3's dispersion, relaxed 32 placings, and has a work of separation of 0.42 J/m² for this one", "Bi₂Te₃ ends, before relaxing and in one cell of its face, in Te, Bi at 1.7 Å", "AuSn₄ ends, before relaxing and in one cell of its face, in Sn₂, Au at 1.1 Å, Sn₂ at 2.2 Å"], "other_endings": [], "bonding": "shortest distance across 3.11 Å (Sn–Te, the film's atom first); contacts within 1.17 times their covalent radii and 0.7 Å of both atoms' shortest: Sn–Te 1.7 per nm² at 3.11–3.18 Å", "structure": {"cell_A": [[-2.197, 11.414, 0.0], [-8.786, -7.609, 0.0], [0.0, 0.0, 56.0]], "symbols": "Te Bi Te Bi Te Te Bi Te Bi Te Te Bi Te Bi Te Te Bi Te Bi Te Te Bi Te Bi Te Te Bi Te Bi Te Te Bi Te Bi Te Te Bi Te Bi Te Te Bi Te Bi Te Te Bi Te Bi Te Te Bi Te Bi Te Te Bi Te Bi Te Te Bi Te Bi Te Te Bi Te Bi Te Te Bi Te Bi Te Te Bi Te Bi Te Te Bi Te Bi Te Te Bi Te Bi Te Te Bi Te Bi Te Te Bi Te Bi Te Te Bi Te Bi Te Sn Sn Au Sn Sn Sn Sn Au Sn Sn Sn Sn Au Sn Sn Sn Sn Au Sn Sn Sn Sn Au Sn Sn Sn Sn Au Sn Sn Sn Sn Au Sn Sn Sn Sn Au Sn Sn Sn Sn Au Sn Sn Sn Sn Au Sn Sn Sn Sn Au Sn Sn Sn Sn Au Sn Sn", "substrate_atoms": 105, "positions_from_the_learned_potential_A": [[-6.58, -3.8, 6.55], [-4.39, -2.53, 8.26], [-6.59, -1.26, 10.32], [-6.59, -3.8, 12.36], [-4.39, -2.54, 14.08], [-6.59, -1.27, 17.09], [-4.39, -0.0, 18.81], [-4.39, -2.54, 20.85], [-6.59, -1.27, 22.88], [-4.39, -0.0, 24.6], [-4.39, -2.54, 27.62], [-6.59, -1.27, 29.33], [-6.58, -3.79, 31.4], [-4.38, -2.49, 33.43], [-6.6, -1.25, 35.2], [-8.78, 0.0, 6.55], [-6.58, 1.27, 8.26], [-8.78, 2.54, 10.32], [-8.79, 0.0, 12.36], [-6.59, 1.27, 14.08], [-8.79, 2.54, 17.09], [-6.59, 3.8, 18.81], [-6.59, 1.27, 20.85], [-8.79, 2.54, 22.88], [-6.59, 3.8, 24.6], [-6.59, 1.27, 27.62], [-8.79, 2.54, 29.33], [-8.79, 0.01, 31.38], [-6.59, 1.29, 33.43], [-8.78, 2.54, 35.16], [-4.39, 0.0, 6.55], [-2.19, 1.27, 8.26], [-4.39, 2.54, 10.32], [-4.39, 0.0, 12.36], [-2.2, 1.27, 14.08], [-4.39, 2.54, 17.09], [-2.2, 3.8, 18.81], [-2.2, 1.27, 20.85], [-4.39, 2.54, 22.88], [-2.2, 3.8, 24.6], [-2.2, 1.27, 27.62], [-4.39, 2.54, 29.33], [-4.38, -0.01, 31.43], [-2.22, 1.25, 33.47], [-4.42, 2.53, 35.19], [-6.58, 3.81, 6.55], [-4.39, 5.08, 8.26], [-6.59, 6.34, 10.32], [-6.59, 3.8, 12.36], [-4.39, 5.07, 14.08], [-6.59, 6.34, 17.09], [-4.39, 7.61, 18.81], [-4.39, 5.07, 20.85], [-6.59, 6.34, 22.88], [-4.39, 7.61, 24.6], [-4.39, 5.07, 27.62], [-6.59, 6.34, 29.33], [-6.62, 3.78, 31.39], [-4.4, 4.99, 33.36], [-6.56, 6.33, 35.13], [-10.98, 3.81, 6.55], [-8.78, 5.08, 8.26], [-8.78, -5.07, 10.32], [-8.79, -7.61, 12.36], [-8.79, 5.07, 14.08], [-8.79, -5.07, 17.09], [-6.59, -3.8, 18.81], [-8.79, 5.07, 20.85], [-8.79, -5.07, 22.88], [-6.59, -3.8, 24.6], [-8.79, 5.07, 27.62], [-8.79, -5.07, 29.33], [-0.01, 0.0, 31.42], [-8.81, 5.06, 33.42], [-8.78, -5.04, 35.16], [-2.19, 3.81, 6.55], [-8.78, -2.53, 8.26], [-2.19, 6.34, 10.32], [-2.2, 3.8, 12.36], [-8.79, -2.54, 14.08], [-2.2, 6.34, 17.09], [-8.79, -0.0, 18.81], [-8.79, -2.54, 20.85], [-2.2, 6.34, 22.88], [-8.79, -0.0, 24.6], [-8.79, -2.54, 27.62], [-2.2, 6.34, 29.33], [-2.19, 3.79, 31.42], [-8.77, -2.56, 33.35], [-2.25, 6.3, 35.06], [-4.39, 7.61, 6.55], [-2.19, 8.88, 8.26], [-2.19, -1.26, 10.32], [-4.39, 7.61, 12.36], [-2.2, 8.88, 14.08], [-2.2, -1.27, 17.09], [-0.0, -0.0, 18.81], [-2.2, 8.88, 20.85], [-2.2, -1.27, 22.88], [-0.0, -0.0, 24.6], [-2.2, 8.88, 27.62], [-2.2, -1.27, 29.33], [-4.39, 7.61, 31.41], [-2.2, 8.91, 33.38], [-2.18, -1.29, 35.19], [-7.01, -2.93, 49.44], [-1.07, 3.24, 49.45], [-7.33, -0.47, 48.25], [-9.98, 0.29, 47.57], [-9.07, 3.83, 47.57], [-7.71, -2.38, 46.27], [-9.15, -4.9, 46.28], [-9.53, 2.06, 45.28], [-9.19, -0.64, 44.22], [-9.87, 4.76, 44.23], [-7.0, -3.17, 43.11], [-1.08, 3.49, 43.11], [-7.33, -0.47, 42.03], [-9.91, 0.13, 41.04], [-9.15, 4.04, 41.08], [-7.76, -2.14, 39.65], [-8.99, -4.97, 39.81], [-9.54, 2.11, 39.17], [-8.89, -0.1, 37.68], [-10.11, 4.43, 37.75], [-2.61, 9.76, 49.44], [-5.46, 8.31, 49.45], [-0.74, 0.8, 48.25], [-3.39, 1.56, 47.57], [-2.48, 5.1, 47.57], [-3.31, 10.3, 46.27], [-4.76, 7.79, 46.28], [-2.94, 3.33, 45.28], [-2.61, 0.63, 44.22], [-3.28, 6.03, 44.23], [-2.6, 9.51, 43.11], [-5.48, 8.57, 43.11], [-0.77, 0.82, 42.06], [-3.33, 1.44, 40.99], [-2.56, 5.2, 41.22], [-1.22, -1.02, 39.85], [-4.73, 7.64, 39.62], [-2.83, 3.4, 39.08], [-2.38, 0.97, 37.82], [-2.71, 5.96, 38.15], [-4.81, 3.42, 49.44], [-7.66, 1.97, 49.45], [-5.13, 5.87, 48.25], [-5.59, -4.78, 47.57], [-4.68, -1.24, 47.57], [-5.51, 3.96, 46.27], [-6.96, 1.45, 46.28], [-5.13, -3.01, 45.28], [-7.0, 5.7, 44.22], [-5.48, -0.31, 44.23], [-4.8, 3.17, 43.11], [-7.67, 2.22, 43.11], [-5.17, 5.87, 41.96], [-7.74, 6.59, 41.15], [-4.74, -1.12, 41.13], [-5.49, 4.19, 39.55], [-6.83, 1.39, 39.76], [-5.15, -2.97, 39.08], [-7.44, 5.93, 38.0], [-5.18, -0.47, 37.94]], "relaxed_positions_A": [[-6.58, -3.8, 6.55], [-4.39, -2.53, 8.26], [-6.59, -1.26, 10.32], [-6.59, -3.8, 12.36], [-4.39, -2.54, 14.08], [-6.59, -1.27, 17.09], [-4.39, 0.0, 18.81], [-4.39, -2.54, 20.85], [-6.59, -1.27, 22.88], [-4.39, 0.0, 24.6], [-4.39, -2.54, 27.62], [-6.59, -1.27, 29.33], [-6.58, -3.79, 31.37], [-4.39, -2.48, 33.43], [-6.61, -1.24, 35.21], [-8.78, 0.0, 6.55], [-6.58, 1.27, 8.26], [-8.78, 2.54, 10.32], [-8.79, 0.0, 12.36], [-6.59, 1.27, 14.08], [-8.79, 2.54, 17.09], [-6.59, 3.8, 18.81], [-6.59, 1.27, 20.85], [-8.79, 2.54, 22.88], [-6.59, 3.8, 24.6], [-6.59, 1.27, 27.62], [-8.79, 2.54, 29.33], [-8.79, 0.0, 31.37], [-6.6, 1.28, 33.45], [-8.78, 2.54, 35.17], [-4.39, 0.0, 6.55], [-2.19, 1.27, 8.26], [-4.39, 2.54, 10.32], [-4.39, 0.0, 12.36], [-2.2, 1.27, 14.08], [-4.39, 2.54, 17.09], [-2.2, 3.8, 18.81], [-2.2, 1.27, 20.85], [-4.39, 2.54, 22.88], [-2.2, 3.8, 24.6], [-2.2, 1.27, 27.62], [-4.39, 2.54, 29.33], [-4.37, -0.0, 31.4], [-2.21, 1.27, 33.47], [-4.41, 2.54, 35.18], [-6.58, 3.81, 6.55], [-4.39, 5.08, 8.26], [-6.59, 6.34, 10.32], [-6.59, 3.8, 12.36], [-4.39, 5.07, 14.08], [-6.59, 6.34, 17.09], [-4.39, 7.61, 18.81], [-4.39, 5.07, 20.85], [-6.59, 6.34, 22.88], [-4.39, 7.61, 24.6], [-4.39, 5.07, 27.62], [-6.59, 6.34, 29.33], [-6.61, 3.79, 31.36], [-4.39, 5.01, 33.36], [-6.55, 6.33, 35.12], [-10.98, 3.81, 6.55], [-8.78, 5.08, 8.26], [-8.78, -5.07, 10.32], [-8.79, -7.61, 12.36], [-8.79, 5.07, 14.08], [-8.79, -5.07, 17.09], [-6.59, -3.8, 18.81], [-8.79, 5.07, 20.85], [-8.79, -5.07, 22.88], [-6.59, -3.8, 24.6], [-8.79, 5.07, 27.62], [-8.79, -5.07, 29.33], [-0.0, 0.02, 31.4], [-8.79, 5.06, 33.43], [-8.77, -5.05, 35.17], [-2.19, 3.81, 6.55], [-8.78, -2.53, 8.26], [-2.19, 6.34, 10.32], [-2.2, 3.8, 12.36], [-8.79, -2.54, 14.08], [-2.2, 6.34, 17.09], [-8.79, 0.0, 18.81], [-8.79, -2.54, 20.85], [-2.2, 6.34, 22.88], [-8.79, 0.0, 24.6], [-8.79, -2.54, 27.62], [-2.2, 6.34, 29.33], [-2.18, 3.78, 31.38], [-8.76, -2.55, 33.36], [-2.21, 6.32, 35.05], [-4.39, 7.61, 6.55], [-2.19, 8.88, 8.26], [-2.19, -1.26, 10.32], [-4.39, 7.61, 12.36], [-2.2, 8.88, 14.08], [-2.2, -1.27, 17.09], [0.0, 0.0, 18.81], [-2.2, 8.88, 20.85], [-2.2, -1.27, 22.88], [0.0, 0.0, 24.6], [-2.2, 8.88, 27.62], [-2.2, -1.27, 29.33], [-4.4, 7.62, 31.4], [-2.19, 8.91, 33.39], [-2.18, -1.28, 35.19], [-7.01, -2.92, 49.44], [-1.07, 3.24, 49.45], [-7.33, -0.47, 48.25], [-9.98, 0.29, 47.57], [-9.07, 3.84, 47.57], [-7.71, -2.38, 46.27], [-9.15, -4.89, 46.28], [-9.53, 2.06, 45.28], [-9.19, -0.64, 44.22], [-9.87, 4.76, 44.22], [-7.0, -3.17, 43.11], [-1.08, 3.5, 43.11], [-7.33, -0.48, 42.01], [-9.93, 0.13, 41.08], [-9.13, 4.03, 41.09], [-7.77, -2.15, 39.69], [-8.98, -4.96, 39.87], [-9.57, 2.1, 39.19], [-8.91, -0.13, 37.76], [-10.19, 4.4, 37.81], [-2.61, 9.76, 49.44], [-5.46, 8.31, 49.45], [-0.74, 0.8, 48.25], [-3.39, 1.56, 47.57], [-2.48, 5.11, 47.57], [-3.31, 10.3, 46.27], [-4.76, 7.79, 46.28], [-2.94, 3.33, 45.28], [-2.6, 0.63, 44.22], [-3.28, 6.03, 44.22], [-2.6, 9.51, 43.11], [-5.48, 8.57, 43.11], [-0.76, 0.81, 42.06], [-3.35, 1.44, 41.04], [-2.55, 5.22, 41.22], [-1.28, -1.04, 39.9], [-4.75, 7.6, 39.61], [-2.84, 3.37, 39.13], [-2.4, 0.99, 37.85], [-2.73, 5.91, 38.16], [-4.81, 3.42, 49.44], [-7.66, 1.97, 49.45], [-5.13, 5.87, 48.25], [-5.59, -4.78, 47.57], [-4.67, -1.24, 47.57], [-5.51, 3.96, 46.27], [-6.96, 1.45, 46.28], [-5.13, -3.01, 45.28], [-7.0, 5.71, 44.22], [-5.47, -0.31, 44.22], [-4.8, 3.17, 43.11], [-7.67, 2.23, 43.11], [-5.18, 5.88, 41.95], [-7.76, 6.58, 41.14], [-4.73, -1.13, 41.13], [-5.52, 4.21, 39.55], [-6.84, 1.39, 39.79], [-5.17, -2.97, 39.08], [-7.54, 5.93, 38.05], [-5.14, -0.47, 38.0]], "largest_force_eV_per_A": 0.016}, "notes_on_the_results": {"warnings": ["Spin–orbit coupling may close or invert Bi₂Te₃'s gap, so its edges may be out by a few tenths of an eV.", "The Fermi level has reached r²SCAN's own conduction band, whose carriers hold it back, so the barriers are less sure. The edges are read just behind the relaxed atoms.", "The comparison with measurements had no search of the whole zone, and took every spin–orbit shift from r²SCAN, so it doesn't test how the edges of Bi₂Te₃ are found here."], "why_null": "Values of electron_barrier_eV, hole_barrier_eV and interface_dipole_eV that aren't known to be sound are left out."}, "run_times": ["structure search with the learned potential PET-MAD and D3 (165 atoms): 224 s on 16 vCPUs (Intel Xeon).", "r²SCAN+rVV10 potentials and edges of a bulk crystal in our DFT code (5 atoms): 7 s on 16 vCPUs (AMD EPYC).", "HSE06 band edges of a bulk crystal in our DFT code (5 atoms): 10 s on 16 vCPUs (AMD EPYC).", "r²SCAN+rVV10 relaxation of a slab in our DFT code, 3 runs (60 to 165 atoms): 43 to 888 s each on 16 vCPUs (AMD EPYC).", "r²SCAN+rVV10 single point of a slab in our DFT code (165 atoms): 425 s on 60 vCPUs (AMD EPYC).", "r²SCAN+rVV10 single point of a slab in our DFT code, 2 runs (60 to 105 atoms): 131 to 176 s each on 16 vCPUs (AMD EPYC).", "HSE06 band edges of Bi₂Te₃, at listed points and over the zone, in our DFT code (5 atoms): 14 s on 16 vCPUs (AMD EPYC).", "HSE06 band edges of Bi₂Te₃ over the zone, without and with spin–orbit coupling, each started from r²SCAN, in our DFT code (5 atoms): 174 s on 16 vCPUs (Intel Xeon)."]}